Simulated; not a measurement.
{"formula": "Ca4Pt3Au", "space_group": "Pmm2", "property": "plasma frequency and Fermi velocity", "method": {"name": "r²SCAN", "program": "The DFT code and BoltzTraP2 26.3.1", "known_error": "In our tests on 28 metals, its plasma frequencies missed the measured ones by 13% in the median and were mostly too high, most of all in the magnets Fe and FeSn, at 1.7 and 2.6 times the measured."}, "notes": ["BoltzTraP2 interpolated the bands from 480 irreducible k-points. The sums over the Fermi surface are at 300 K, without spin–orbit coupling. The plasma frequency is Drude's, unscreened. All electrons are taken to have one mean free path λ, which isn't calculated. Correlations that make electrons heavier are left out."], "values": {"plasma_frequency_eV": 3.77, "rms_fermi_velocity_1e5_m_per_s": 6.83, "resistivity_times_mean_free_path_1e-16_ohm_m2": 25.1, "lowest_plasma_frequency_eV": 2.74, "highest_plasma_frequency_eV": 4.56, "resistivity_times_mean_free_path_along_best_axis_1e-16_ohm_m2": 18.9, "resistivity_times_mean_free_path_along_worst_axis_1e-16_ohm_m2": 44.4}, "structure": {"cell": {"a": 3.945, "b": 4.398, "c": 10.749}, "sites": [["Ca", "1a", 0, 0, 0], ["Ca", "1b", 0, 0.5, 0.2944], ["Ca", "1c", 0.5, 0, 0.5062], ["Ca", "1d", 0.5, 0.5, 0.7771], ["Pt", "1a", 0, 0, 0.7246], ["Pt", "1b", 0, 0.5, 0.5668], ["Pt", "1c", 0.5, 0, 0.2232], ["Au", "1d", 0.5, 0.5, 0.0656]], "relaxed_in": "r²SCAN", "starting_structure": "a guess, made by putting other elements into a known structure and scaling its cell"}, "ground_state": {"method": "r²SCAN", "program": "dft", "energy_above_hull_meV_per_atom": 10, "magnetic_order": "none"}, "notes_on_the_results": {"notes": ["The plasma frequency is 4.56 eV along b, 3.80 along a and 2.74 along c, with a root mean square of 3.77. On their own k-mesh, these sums have 0.27 states per eV and atom at the Fermi level.", "The resistivity times λ is 18.9 × 10⁻¹⁶ Ω m² along b, 22.7 along a and 44.4 along c, with a harmonic mean of 25.1."]}, "run_times": {"this_property": ["r²SCAN single point with band energies (8 atoms, 240 k-points, bands at 82 k-points): 68 s on 4 vCPUs (Intel Xeon).", "r²SCAN single point with band energies, 4 runs (8 atoms, 240 k-points): from 8 s (bands at 204 k-points) to 29 s (bands at 480 k-points) on 16 vCPUs, summing to 60 s.", "BoltzTraP2, band interpolation and Boltzmann transport, 3 runs (8 atoms, 2 bands): from 5 s (82 irreducible k-points) to 6 s (480 irreducible k-points) on 4 vCPUs (Intel Xeon), summing to 16 s.", "Together these used 22 vCPU-minutes."]}}